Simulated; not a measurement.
{"reaction": "ReF6 + SiH2Cl2 → ReClF5 + SiH2ClF", "what": "Exchange of ligands in the gas: F on Re changes places with Cl on the Si of SiH2Cl2.", "about": "One reaction of two uncharged molecules in the gas. The first is a precursor for atomic layer or chemical vapour deposition, a fragment of one or the product of its earlier exchanges, and the other a co-reactant, etchant, by-product or radical that it may meet. Such reactions run where doses overlap, and are only analogues of those on a surface. The reaction was listed by rule, so the same pair may react faster in another way, and its molecules may never have been made. Each is taken as a monomer, though some, such as BH3 and many of Al's, dimerise. Formulas show which atoms are joined, and no multiple bonds.", "method": {"program": "PySCF 2.15.1, in Gaussian basis sets with density fitting. Elements beyond Kr have scalar-relativistic core potentials, and lighter ones no relativity.", "search": "The learned potential OrbMol-v2 searched each molecule's shapes, conformers and spins. It sought the path from random guesses with the bonds half made, and by drawing the free molecules together, and followed each saddle down on both sides. Isomers of one complex are taken to interconvert freely.", "structures": "The lowest few forms of each molecule and the lowest path's saddles were relaxed in ωB97X-D3(BJ), in def2-TZVP with def2-SVP on C and H. So were that path's intermediates, and the reactants' complex and the deepest one where the potential binds them by over 34 kJ/mol, in one whole spin. That functional also gave the harmonic vibrations (by finite differences), the dipoles, the Mayer bond orders and the Hirshfeld charges, whose free atoms are spherical, spin-restricted Hartree–Fock ones.", "energies": "Single points on those structures in def2-TZVPD, with no counterpoise correction. ωB97M-V is the main method, and each molecule has the spin that is lowest in it. Open shells are unrestricted, and so is a singlet saddle, pair's complex or molecule with a partly filled d shell, where ωB97X-D3(BJ) finds that lower. Those states were tested for stability only in that functional, from which the others start. The d⁰ molecules of Cr, Ru and Os were tested too, unless a doubt says otherwise, but are taken as open shells only where all four functionals prefer that by 8 kJ/mol or more, since exact exchange favours it. Other singlet molecules are restricted and untested. r²SCAN has no exact exchange, and usually puts barriers too low. Spin–orbit coupling is left out, but for the levels of free O, OH and halogen atoms, which are from separate first-order PBE0 runs in our DFT code.", "CCSD(T)": "On restricted Hartree–Fock orbitals with a frozen core, in def2-TZVPP, plus MP2's change on going to def2-QZVPP. It isn't extrapolated to a complete basis. Transition metals' outer s and p shells, and the d shells of Ga to Br and In to I, are correlated in these valence bases with no counterpoise correction, which overbinds their saddles and complexes (by up to 26 kJ/mol, or 39%, in a few tests in MP2).", "thermal_terms": "Ideal gases at 1 bar, of rigid rotors with unscaled harmonic vibrations, each in one conformer. The entropy of modes under about 100 cm⁻¹ is damped by Grimme's formula. All the methods share these terms.", "rates": "Transition-state theory from the free reactants over each saddle, with Eckart's tunnelling. That is in series with their meeting, as hard spheres 5 Å across, and with the products' parting, by detailed balance with such a meeting (or for a single product, with its falling apart at kT/h). They're forward rates, in the limit of high pressure, with any complex in a steady state. An error of 10 kJ/mol changes one eightfold at 300 °C. The shared entropies' error can be tenfold too, and isn't in the spread."}, "known_errors": ["Against measurements on small molecules, ωB97M-V missed three of our five marks. Its reaction enthalpies are off by 7 kJ/mol on average (8%) in 27 cases with no transition metal, which passed, and by 20 (24%) in 14 with one, which missed. Its 16 rates of abstraction are off threefold on average, which passed. Its 12 other rates are off twentyfold, and their changes between like cases by 106%, which missed. The worst are its only two of transition metals: Ti(NMe2)4 with NH3 is ten million times too slow, for no known reason, and Fe(CO)4 with H2, which changes spin, 20,000 times too fast. Its 20 activation energies are off by 7 kJ/mol (42%), which missed. In that order CCSD(T), which lacks that Ti case, is off by 6%, 16%, elevenfold, eightfold and 21%. Four more cases have no calculated rate. Nearly all the rates are of silanes and germanes, and none is of Mo, W, Ru, Rh or Ir, nor of an exchange between centres, a silylation, an addition to an oxo or a transfer of O.", "In 47 random cases with a rate, most of them small, a separate search from other random starts gave one over ten times higher in 1 (2%), by 300,000 times, and over ten times lower in 2.", "DFT refines only the potential's lowest saddle for a stage, unless that fails. "], "molecules": {"ReF6": {"spin": "doublet", "reacting_bonds": ["Re–F 1.82 Å, order 1.07"], "charges_e": ["Re +0.92"], "dipole_D": 0.0, "symmetry_number": 24}, "SiH2Cl2": {"spin": "singlet", "reacting_bonds": ["Si–Cl 2.04 Å, order 1.18"], "charges_e": ["Si +0.35"], "dipole_D": 1.23, "symmetry_number": 2}, "ReClF5": {"spin": "doublet", "reacting_bonds": ["Re–Cl 2.24 Å, order 1.22"], "charges_e": ["Re +0.84"], "dipole_D": 1.09, "symmetry_number": 4}, "SiH2ClF": {"spin": "singlet", "reacting_bonds": ["Si–F 1.59 Å, order 1.11"], "charges_e": ["Si +0.44"], "dipole_D": 1.38, "symmetry_number": 1}}, "reaction_enthalpy_at_298_K_kJ_mol": {"ωB97M-V": -32.4, "PW6B95-D3(BJ)": -40.2, "PBE0-D3(BJ)": -35.1, "r²SCAN-D4": -37.4, "CCSD(T)": -45.6, "range": "13.2 kJ/mol, 35% of their mean size", "signs": "agree"}, "of_which_zero_point_kJ_mol": 2.1, "reaction_entropy_at_298_K_J_mol_K": 13.7, "ωB97M-V_reaction_free_energy_at_1_bar_kJ_mol": {"100 °C": -37.4, "200 °C": -38.5, "300 °C": -39.5, "400 °C": -40.5}, "paths": [{"whole_spin": "doublet", "tries": 192, "path": "The lowest found. A lower one may exist.", "stages": [{"saddle_between": "the reactants' complex and the products' complex, by descents in DFT", "imaginary_mode_cm-1": "144i", "enthalpy_over_the_free_reactants_at_298_K_kJ_mol": {"ωB97M-V": 102.6, "PW6B95-D3(BJ)": 95.5, "PBE0-D3(BJ)": 105.6, "r²SCAN-D4": 100.3, "range": "10.1 kJ/mol, 10% of their mean size", "signs": "agree"}, "of_which_zero_point_kJ_mol": 8.4, "entropy_at_298_K_J_mol_K": -175.4, "parting": ["Re–F 2.13 Å, order 0.41", "Si–Cl 2.37 Å, order 0.59"], "forming": ["Re–Cl 2.44 Å, order 0.71", "Si–F 1.80 Å, order 0.59"], "charge_on_the_first_reactants_atoms_e": -0.08, "spin_on_them": 0.99, "structure_Å": "Re 0.00 0.00 0.00; F -1.09 1.21 -0.86; F 0.31 1.25 1.29; F -1.30 -0.40 1.27; F -0.89 -1.45 -0.68; F 1.26 -1.07 0.81; F 1.62 1.26 -0.56; Cl 3.32 0.62 -3.78; Si 2.24 1.48 -2.23; H 1.15 2.28 -2.79; H 3.34 2.24 -1.60; Cl 1.00 -0.53 -2.16"}]}], "rates": {"°C": [100, 200, 300, 400], "log10_rate_constant_cm3_per_molecule_and_s": {"ωB97M-V": [-30.0, -26.8, -24.7, -23.3], "PW6B95-D3(BJ)": [-29.0, -26.0, -24.1, -22.7], "PBE0-D3(BJ)": [-30.4, -27.2, -25.0, -23.5], "r²SCAN-D4": [-29.7, -26.6, -24.5, -23.1], "range": [1.4, 1.2, 0.9, 0.8]}, "ωB97M-V_log10_chance_per_collision": [-20.4, -17.3, -15.2, -13.8], "ωB97M-V_limited_at_300_°C_by": "a saddle", "ωB97M-V_tunnelling_factor_at_the_highest_saddle": [1.0, 1.0, 1.0, 1.0]}, "doubts": ["An open 5d shell has strong spin–orbit coupling, which is left out, and can move these energies by tens of kJ/mol."], "run_times": ["search over shapes, conformers and spins, with the learned potential OrbMol-v2, 4 runs (5 to 7 atoms): 13 to 23 s each on 4 vCPUs (AMD EPYC, Intel Xeon).", "ωB97X-D3(BJ) relaxations and vibrations, and single points in four functionals, in PySCF, 2 runs (7 atoms): 1,198 to 1,621 s each on 16 vCPUs (AMD EPYC).", "ωB97X-D3(BJ) relaxations and vibrations, and single points in four functionals, in PySCF, 2 runs (5 atoms): 51 to 66 s each on 4 vCPUs (AMD EPYC).", "search for a reaction's path, with the learned potential OrbMol-v2, 2 runs (12 atoms): 248 to 411 s each on 16 vCPUs (AMD EPYC, Intel Xeon).", "ωB97X-D3(BJ) saddle search and vibrations, and single points in four functionals, in PySCF (12 atoms): 7,024 s on 16 vCPUs (AMD EPYC).", "CCSD(T) in a triple-zeta basis, and MP2 in that and a quadruple-zeta one, in PySCF, 2 runs (7 atoms): 3,675 to 5,913 s each on 16 vCPUs (AMD EPYC).", "CCSD(T) in a triple-zeta basis, and MP2 in that and a quadruple-zeta one, in PySCF, 2 runs (5 atoms): 50 to 63 s each on 4 vCPUs (AMD EPYC)."]}